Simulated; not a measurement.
{"material": "perovskite BaTiO₃ with 2 Ca for Ba in 8 formula units, with its cations in a quasi-random order, stress-free", "wanted": "its energy against competing phases", "series": ["perovskite ATiO₃ with 2 Ca for A in 8 formula units, with its cations in a quasi-random order, stress-free: A changes", "perovskite BaTiO₃ with n times 1 Ca for Ba, with its cations in a quasi-random order, stress-free: the share changes", "perovskite BaMO₃ with 2 Ca for Ba in 8 formula units, with its cations in a quasi-random order, stress-free: M changes", "perovskite BaTiO₃ with 2 M for Ba in 8 formula units, with its cations in a quasi-random order, stress-free: M changes"], "method": "Plane-wave PAW DFT in VASP 6.6.1 (a patched build, r10), at 0 K and without spin, in a neutral periodic cell, Ba₆Ca₂Ti₈O₂₄. It has a cutoff of 600 eV, mostly the GW potentials, a correction for Pulay stress, and 8 k-points, moved a quarter of a step off Γ. Its cations' order is the one in that cell whose pair correlations are nearest to a random alloy's. The learned potential PET-MAD searched for distortions from 34 shaken starts, and PBEsol relaxed its lowest 2 minima and went on from the lowest. As the cell repeats, its added Ca atoms form endless rows of sites under 4 Å apart. Each functional relaxed the atoms and the lattice itself, and went on downhill wherever a vibration at Γ was unstable, alone or with a strain, whose stiffness was taken from the learned potential. So only distortions with this cell's period were tried. Each other phase has its own search and relaxations, in a cell and on a k-mesh of its own. HSE06's energies are for the r²SCAN+rVV10 structures, as PBEsol's on a fine k-mesh plus the hybrid's change from it on a coarse one.", "definitions": "A formula unit is that of the undoped host, BaTiO₃, with its share of any added or missing atoms. Energies have no zero-point or thermal part, and no surfaces. A cell's framework is the bonds of the cations on Ti's sites, up to 1.3 times each one's mean length. The cell counts as its phase while it keeps most of the ideal framework's bonds, gains few others, and keeps roughly its shape, so it may be tilted, distorted, or rebuilt around a dopant. Coordinations are Hoppe's effective ones. Other compounds of these elements, which weren't tried, may lie lower.", "known_errors": ["These energies have no check against measurements for such oxides.", "In four cases, finer k-meshes moved these energies by up to 1.5 meV per formula unit (6% of that difference), and HSE06's by up to 4 meV (1% of that one).", "A doped cell is one arrangement, and not an average over them. So the arrangement, and the cell's shape, can decide the sign of a change, and of a trend with the share.", "The learned potential slightly favours polar forms. Of the first 135 cells that were searched again from another seed, two ended lower, by 1 and 4 meV per formula unit. "], "a_formula_unit_could_split_into": {"perovskite BaTiO₃": 0.75, "perovskite CaTiO₃": 0.25}, "its energy over the compounds into which it could split, in meV per formula unit": {"r²SCAN+rVV10": 107.6, "PBEsol": 94.7, "LDA": 111.6, "HSE06": 91.7, "methods_agree_on_the_sign": "yes"}, "each_phase_in_r²SCAN+rVV10": {"perovskite": {"space_group": "P4mm", "a_b_c_A": [3.93, 3.93, 4.048], "volume_per_formula_unit_A3": 62.53, "mean_bond_A_and_coordination": {"Ca": [2.601, 8.6], "Ba": [2.819, 11.8], "Ti": [1.948, 5.4]}, "framework's_bonds": {"ideal": 48, "lost": 0, "new": 0}, "largest_shift_from_an_ideal_site_A": 0.42, "HSE06_gap_eV": 3.42}, "perovskite BaTiO₃": {"space_group": "R3m", "a_b_c_A": [4.005, 4.005, 4.007], "volume_per_formula_unit_A3": 64.27, "mean_bond_A_and_coordination": {"Ba": [2.829, 11.9], "Ti": [1.952, 5.1]}, "framework's_bonds": {"ideal": 24, "lost": 0, "new": 0}, "largest_shift_from_an_ideal_site_A": 0.19, "HSE06_gap_eV": 3.87}, "perovskite CaTiO₃": {"space_group": "Pnma", "a_b_c_A": [3.813, 3.813, 3.802], "volume_per_formula_unit_A3": 55.25, "mean_bond_A_and_coordination": {"Ca": [2.462, 7.7], "Ti": [1.953, 6.0]}, "framework's_bonds": {"ideal": 24, "lost": 0, "new": 0}, "largest_shift_from_an_ideal_site_A": 0.44, "HSE06_gap_eV": 3.97}}, "run_times": ["a search with the learned potential PET-MAD, 3 runs (20 to 40 atoms): 81 to 237 s each on 16 vCPUs (AMD EPYC).", "PBEsol relaxation in VASP, 3 runs (40 atoms): 236 to 1,102 s each on 32 vCPUs (AMD EPYC).", "PBEsol forces on displaced atoms in VASP, 2 runs (40 atoms): 1,689 to 1,893 s each on 32 vCPUs (AMD EPYC).", "r²SCAN+rVV10 relaxation in VASP (40 atoms): 1,190 s on 32 vCPUs (AMD EPYC).", "PBEsol permittivity and Born charges by perturbation theory in VASP, 2 runs (40 atoms): 2,319 to 2,357 s each on 32 vCPUs (AMD EPYC).", "r²SCAN+rVV10 forces on displaced atoms in VASP, 2 runs (40 atoms): 1,041 to 1,243 s each on 32 vCPUs (AMD EPYC).", "r²SCAN+rVV10 relaxation under constant forces in VASP, 2 runs (40 atoms): 1,767 to 1,898 s each on 32 vCPUs (AMD EPYC).", "r²SCAN+rVV10 levels on a fine mesh in VASP (40 atoms): 882 s on 32 vCPUs (AMD EPYC).", "PBEsol relaxation under constant forces in VASP (40 atoms): 621 s on 32 vCPUs (AMD EPYC).", "PBEsol levels on a fine mesh in VASP, 2 runs (40 atoms): 443 to 529 s each on 32 vCPUs (AMD EPYC).", "LDA relaxation in VASP (40 atoms): 565 s on 32 vCPUs (AMD EPYC).", "LDA forces on displaced atoms in VASP, 2 runs (40 atoms): 352 to 1,053 s each on 32 vCPUs (AMD EPYC).", "LDA permittivity and Born charges by perturbation theory in VASP (40 atoms): 3,402 s on 32 vCPUs (Intel Xeon).", "LDA relaxation under constant forces in VASP (40 atoms): 467 s on 32 vCPUs (Intel Xeon).", "LDA levels on a fine mesh in VASP (40 atoms): 662 s on 32 vCPUs (AMD EPYC).", "HSE06 single point in VASP, 3 runs (20 to 40 atoms): 410 to 1,228 s each on 32 vCPUs (AMD EPYC).", "dielectric-dependent hybrid single point in VASP (40 atoms): 645 s on 32 vCPUs (AMD EPYC).", "PBEsol relaxation in VASP, 6 runs (20 atoms): 103 to 265 s each on 16 vCPUs (AMD EPYC, Intel Xeon).", "PBEsol forces on displaced atoms in VASP, 4 runs (20 atoms): 582 to 845 s each on 16 vCPUs (AMD EPYC).", "r²SCAN+rVV10 relaxation in VASP, 2 runs (20 atoms): 628 to 630 s each on 16 vCPUs (AMD EPYC).", "PBEsol permittivity and Born charges by perturbation theory in VASP, 2 runs (20 atoms): 872 to 1,120 s each on 16 vCPUs (AMD EPYC, Intel Xeon).", "r²SCAN+rVV10 forces on displaced atoms in VASP, 5 runs (20 atoms): 498 to 1,066 s each on 16 vCPUs (AMD EPYC, Intel Xeon).", "LDA relaxation in VASP, 2 runs (20 atoms): 141 to 174 s each on 16 vCPUs (AMD EPYC, Intel Xeon).", "LDA forces on displaced atoms in VASP, 3 runs (20 atoms): 151 to 623 s each on 16 vCPUs (AMD EPYC).", "PBEsol levels on a fine mesh in VASP, 2 runs (20 atoms): 107 to 291 s each on 16 vCPUs (AMD EPYC, Intel Xeon)."]}